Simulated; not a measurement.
{"material": "amorphous As₂₆Se₇₄", "family": "chalcogenide glasses", "design": {"Ge": 0, "As": 26, "Sb": 0, "Si": 0, "Ga": 0, "chalcogens": {"Se": 100}}, "nominal_atomic_percent": {"As": 26, "Se": 74.0}, "method": "One small cell of this glass, which a learned potential quenched from the melt. r²SCAN-D3 in the DFT code relaxed the atoms without spin, in a cell whose volume the potential had set, and HSE06 was run on the result. A gap lies between a cell's highest filled and lowest empty levels at Γ. The gap without tail states leaves about four orbitals per hundred atoms out of each band. The formation energy is from the elements' crystals, with no correction. The quench is many orders of magnitude faster than any real melt's, and the glass has no hydrogen or pores, so a deposited film may be denser or lighter. This composition may crystallise or unmix when it is really melted. In tests r²SCAN-D3 lowered the potential's resting cells by 20 to 75 meV/atom, so the potential's structures are approximate.", "check_against_measurements": "None of these values has been checked against measurements.", "atoms_in_the_cell": {"As": 20, "Se": 57}, "shows_crystalline_order": false, "formation_energy_ev_per_atom": 0.019, "r2scan_gap_ev": 0.468, "r2scan_gap_without_tail_states_ev": 1.603, "hse06_gap_ev": 0.87, "hse06_gap_without_tail_states_ev": 2.153, "relaxation": {"converged": true, "steps": 23, "energy_change_ev": -3.166, "largest_force_left_ev_per_angstrom": 0.03}, "structure_from_the_learned_potential": {"cubic_cell_side_angstrom": 13.326, "positions_angstrom": {"As": [[8.557, 11.2, 0.817], [8.291, 5.569, 5.059], [2.351, 6.155, 13.199], [5.033, 0.37, 1.433], [2.743, 6.358, 7.228], [9.398, 1.471, 1.441], [2.023, 0.417, 13.273], [10.522, 8.734, 5.452], [7.794, 1.991, 4.585], [9.423, 2.555, 7.749], [12.448, 2.654, 4.784], [10.852, 12.087, 8.155], [3.677, 0.748, 8.106], [1.037, 2.599, 2.087], [12.869, 12.855, 11.027], [8.211, 8.658, 11.624], [2.342, 7.057, 3.453], [2.361, 12.536, 5.153], [12.963, 6.541, 5.712], [12.926, 3.854, 8.078]], "Se": [[3.248, 4.38, 10.23], [4.005, 8.392, 7.684], [12.348, 11.832, 6.219], [0.784, 2.366, 11.685], [12.734, 3.016, 0.069], [11.709, 7.375, 3.838], [11.328, 4.953, 6.601], [9.041, 7.211, 0.093], [2.076, 12.388, 7.549], [1.036, 7.73, 9.765], [5.703, 10.985, 8.844], [6.982, 3.121, 10.319], [4.196, 1.25, 12.687], [7.497, 8.079, 2.798], [6.975, 5.801, 3.051], [3.01, 2.361, 3.977], [4.832, 12.884, 9.897], [6.274, 11.23, 13.265], [3.677, 5.858, 5.068], [4.185, 6.081, 11.595], [1.498, 10.287, 4.757], [9.201, 10.331, 7.86], [7.917, 11.24, 9.616], [0.951, 2.737, 6.39], [3.806, 6.124, 1.776], [10.684, 6.016, 12.232], [7.206, 6.985, 10.204], [2.777, 9.285, 9.482], [5.997, 8.997, 12.538], [6.985, 3.798, 6.048], [6.767, 8.988, 4.861], [11.785, 12.301, 13.141], [9.595, 3.031, 3.337], [8.055, 1.294, 9.317], [7.382, 2.507, 0.587], [12.232, 10.881, 9.73], [10.934, 10.988, 4.59], [4.875, 2.532, 2.651], [10.946, 7.137, 10.184], [3.312, 9.308, 3.654], [8.476, 3.528, 12.083], [9.576, 12.55, 12.385], [12.25, 8.391, 7.103], [9.071, 6.38, 8.92], [5.377, 0.549, 6.348], [3.008, 12.437, 1.84], [13.101, 0.886, 3.228], [7.186, 7.29, 6.41], [1.701, 11.989, 11.639], [8.329, 12.921, 2.527], [0.136, 8.478, 11.829], [2.003, 8.554, 13.227], [9.296, 0.806, 6.089], [4.304, 4.74, 8.163], [13.237, 4.363, 3.28], [4.713, 11.99, 5.137], [11.564, 1.971, 8.748]]}}, "structure_relaxed_by_dft": {"cubic_cell_side_angstrom": 13.326, "positions_angstrom": {"As": [[9.165, 11.688, 0.541], [7.969, 5.777, 5.133], [1.8, 6.276, 13.154], [5.116, 0.29, 1.013], [2.585, 6.089, 7.079], [9.456, 1.982, 1.222], [1.962, 0.536, 13.217], [10.379, 8.684, 5.628], [7.913, 2.082, 4.592], [9.11, 3.099, 7.989], [12.195, 2.422, 4.808], [10.927, 12.386, 7.996], [3.78, 0.274, 8.35], [0.943, 2.424, 2.147], [12.992, 12.995, 10.569], [9.167, 8.304, 11.803], [2.225, 6.983, 3.542], [2.42, 12.204, 5.32], [12.939, 6.657, 5.624], [12.907, 3.798, 8.054]], "Se": [[2.893, 4.254, 10.184], [3.16, 8.465, 7.417], [12.135, 12.058, 5.849], [0.726, 2.545, 11.601], [13.11, 3.44, 0.163], [11.434, 7.256, 3.885], [11.454, 4.851, 6.419], [10.159, 6.656, 13.282], [2.506, 11.695, 7.739], [1.114, 7.424, 10.198], [5.982, 10.528, 9.249], [6.459, 3.31, 10.394], [4.06, 1.527, 12.554], [7.567, 8.789, 3.777], [6.839, 6.644, 3.175], [2.945, 1.905, 3.689], [5.089, 12.538, 10.095], [6.94, 10.956, 13.281], [3.676, 5.738, 5.003], [3.805, 5.415, 12.023], [1.51, 10.201, 4.302], [9.136, 10.917, 7.343], [8.262, 10.762, 9.579], [0.52, 2.082, 6.623], [3.143, 5.684, 1.748], [10.814, 5.139, 11.532], [7.772, 6.915, 10.399], [3.265, 8.272, 9.732], [7.554, 8.685, 0.225], [6.644, 3.852, 5.644], [6.275, 9.063, 5.725], [11.942, 12.902, 12.731], [9.473, 3.355, 3.261], [7.756, 1.668, 9.371], [7.205, 2.527, 0.52], [12.127, 10.95, 9.515], [10.614, 10.879, 4.542], [4.884, 2.29, 2.622], [11.379, 6.61, 9.831], [3.331, 9.134, 3.218], [7.574, 4.218, 12.239], [9.671, 13.291, 12.154], [12.337, 8.547, 7.03], [9.263, 6.805, 8.578], [5.073, 0.564, 6.254], [3.184, 12.327, 1.442], [12.956, 0.72, 3.17], [6.778, 7.034, 6.865], [1.599, 12.062, 11.646], [8.845, 13.285, 2.367], [0.162, 8.893, 11.78], [1.83, 8.698, 0.122], [9.42, 1.36, 6.352], [4.248, 4.866, 8.297], [13.231, 4.16, 3.429], [4.792, 11.942, 4.994], [11.128, 2.683, 9.288]]}}, "run_times": ["a learned potential's quench at 0.5 K/ps in LAMMPS, 4 melts to a run, 4 runs (400 atoms): 5,289 to 5,653 s each on 4 vCPUs (AMD EPYC).", "a learned potential's quench of 6 small cells in LAMMPS (78 atoms): 185 s on 4 vCPUs (AMD EPYC).", "r²SCAN-D3 relaxation, 6 runs (77 to 78 atoms): 193 to 483 s each on 16 vCPUs (AMD EPYC, Intel Xeon).", "r²SCAN-D3 single point, 6 runs (77 to 78 atoms): 11 to 16 s each on 16 vCPUs (AMD EPYC, Intel Xeon).", "HSE06 single point, 6 runs (77 to 78 atoms): 29 to 44 s each on 16 vCPUs (AMD EPYC, Intel Xeon)."]}